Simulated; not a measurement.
{"series": "The slip by 1/3[-1 2 -1 0] on (1 0 -1 0) in wurtzite GaN, by free carriers", "what_changes": "the free carriers", "about": "These values are gathered from the members' own records, and the series may have further members that aren't given here. A pair of members is compared in the methods that have both. The methods disagree on it if two put it in opposite orders, each by more than any stated margin, and it's otherwise too close to tell if one is within that margin. Signs are counted likewise. A percentage is null where the mean size is within the margin. Agreement between methods doesn't show that they're right.", "quantities": [{"quantity": "the highest energy on the straight path, in mJ/m²", "methods_and_checks": [{"for": ["10×10²⁰ free electrons per cm³", "2×10²⁰ free electrons per cm³", "2×10²⁰ free holes per cm³", "10×10²⁰ free holes per cm³"], "about": "r²SCAN relaxed a member in the DFT code, with plane waves and PAW, and any other functional is a single point on that structure, scaled to its own volume but for HSE06 and TASK. The carriers have a uniform background of opposite charge in place of dopants, in the neutral crystal's lattice. The smearing weakens their binding, and a deep level can draw only on the carriers of this short cell. The energy of slip hasn't been checked against measurements. The effect of strain or of carriers hasn't been checked against measurements."}, {"for": ["none"], "about": "r²SCAN relaxed a member in the DFT code, with plane waves and PAW, and any other functional is a single point on that structure, scaled to its own volume but for HSE06 and TASK. The energy of slip hasn't been checked against measurements."}], "members": [{"member": "10×10²⁰ free electrons per cm³", "r2SCAN": 2460.0, "HSE06": 2510.0, "PBEsol": 2299.0, "LDA": 2426.0}, {"member": "2×10²⁰ free electrons per cm³", "r2SCAN": 2519.0, "HSE06": 2576.0, "PBEsol": 2352.0, "LDA": 2484.0}, {"member": "none", "r2SCAN": 2539.0, "HSE06": 2599.0, "PBEsol": 2369.0, "LDA": 2503.0}, {"member": "2×10²⁰ free holes per cm³", "r2SCAN": 2529.0, "HSE06": 2587.0, "PBEsol": 2360.0, "LDA": 2493.0}, {"member": "10×10²⁰ free holes per cm³", "r2SCAN": 2494.0, "HSE06": 2542.0, "PBEsol": 2327.0, "LDA": 2460.0}], "agreement": {"margin": 5.0, "all methods": {"on_each_member's_sign": {"agree": 5, "disagree": 0}, "on_each_pair's_order": {"agree": 10, "disagree": 0}}, "HSE06 against r2SCAN": {"on_each_member's_sign": {"agree": 5, "disagree": 0}, "on_each_pair's_order": {"agree": 10, "disagree": 0}, "mean_difference": 54.6, "mean_absolute_difference_as_percent_of_the_mean_size": 2.2, "mean_absolute_difference_in_changes_between_members_as_percent_of_their_mean_size": 16.6}, "PBEsol against r2SCAN": {"on_each_member's_sign": {"agree": 5, "disagree": 0}, "on_each_pair's_order": {"agree": 10, "disagree": 0}, "mean_difference": -167.0, "mean_absolute_difference_as_percent_of_the_mean_size": 6.7, "mean_absolute_difference_in_changes_between_members_as_percent_of_their_mean_size": 10.4}, "LDA against r2SCAN": {"on_each_member's_sign": {"agree": 5, "disagree": 0}, "on_each_pair's_order": {"agree": 10, "disagree": 0}, "mean_difference": -35.0, "mean_absolute_difference_as_percent_of_the_mean_size": 1.4, "mean_absolute_difference_in_changes_between_members_as_percent_of_their_mean_size": 3.1}}}]}